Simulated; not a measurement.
{"material": "I4/mmm Bi₂O₂Se(101) on P-3m1 SnSe₂(0001)", "family": "junctions of semiconductors and insulators", "design": {"substrate": "SnSe2", "film": "Bi2O2Se", "fit": 1}, "method": "One abrupt interface between two stoichiometric slabs in vacuum, at 0 K, with the film strained to the substrate. Indices are on the axes of each space group's standard setting. Each crystal was relaxed beforehand in r²SCAN+rVV10 in VASP. The learned potential PET-MAD ranked its faces and endings, and with D3 chose the arrangement, and but for magnetic metals and some other magnets set the film's thinning and inner displacements and each slab's far face, which DFT holds as they are. r²SCAN+rVV10 in our DFT code (PAW, 480 eV, dipole correction) relaxed up to 6 Å on each side of the interface, and the same atoms of each slab alone, for up to three pairs of endings. The values are those of the pair with the highest work of separation less the cost of its two cuts, which is the potential's less what the bare slabs gain in DFT. Band edges are those of the unstrained bulk crystals in HSE06, plus any spin–orbit shift, lined up by the atoms' potentials in each slab's middle, and followed to the interface along any field there. The spin–orbit shifts of Bi₂O₂Se are HSE06's own, on that build. They're how far the whole zone's edges move, against the mean potential, when the coupling is turned on. The spin–orbit shifts of SnSe₂ are from r²SCAN in VASP.", "check_against_measurements": {"summary": "The valence offsets were compared with published measurements on 103 pairs, whatever face was measured, and the conduction offsets on 40, many of them derived from measured gaps. They were 0.91 and 0.93 eV off (root mean square). Half of the valence offsets were within 0.38 eV, but 19 missed by over 1 eV, and the worst by 3.9 eV. Sorted afterwards, those with a face that is said to be made neutral by a partly filled plane, or with a warning of a field, did no better than predicting no change, and those with a gap of over 6 eV were about 1.2 eV off. The work and the dipole are unchecked. About a fifth of the library was added after this comparison: most of its magnets, ordered alloys and semimetals, every crystal of over 24 atoms, and those with Pr, Nd or a noble gas.", "properties": {"valence offset": {"bar": "missed, with a mean error in a change of 0.92 eV, against a bar of 0.35 and 1.76 for predicting no change", "least_change_taken_as_resolved": "0.95 eV"}, "conduction offset": {"bar": "missed, with a mean error in a change of 0.70 eV, against a bar of 0.35 and 1.42 for predicting no change", "least_change_taken_as_resolved": "0.95 eV"}}}, "known_limit": "Our DFT code often warns that a k-mesh, which is shifted off Γ, lacks the crystal's symmetry. For 107 bulk crystals with that warning, the HSE06 gaps were within 0.1 eV of VASP's. Its effect on the slabs is untested.", "warnings": ["Nothing tests how far the two crystals would react in time, or whether this interface could be grown. Other faces, endings or oxygen contents can give very different values."], "caution": "Some of these results are doubtful; see the notes after them.", "substrate": {"formula": "SnSe2", "space_group": "P-3m1", "lattice_lengths_A": [3.835, 3.835, 6.22], "face": "(0001)", "cells_in_the_ending": 1, "outer_planes_before_relaxing": "Se, Sn at 1.6 Å", "on_the_relaxed_bare_face": "each element's outermost atom lies at a depth of 0.0 Å for Se and 1.6 Å for Sn", "hse06_gap_eV": 1.25, "r2scan_rvv10_gap_without_spin_orbit_coupling_eV": 0.89, "spin_orbit_coupling_included": true, "bare_ionisation_energy_eV": 6.46, "bare_electron_affinity_eV": 5.2}, "film": {"formula": "Bi2O2Se", "space_group": "I4/mmm", "lattice_lengths_A": [3.884, 3.884, 12.224], "face": "(101)", "cells_in_the_ending": 1, "outer_planes_before_relaxing": "Bi, O at 0.4 Å, Se at 1.3 Å, O at 2.2 Å", "on_the_relaxed_bare_face": "each element's outermost atom lies at a depth of 0.0 Å for Bi, 0.2 Å for O and 1.1 Å for Se", "note": "The lattice lengths are the unstrained crystal's, and the bare levels the strained film's.", "hse06_gap_eV": 0.86, "r2scan_rvv10_gap_without_spin_orbit_coupling_eV": 0.85, "spin_orbit_coupling_included": true, "bare_ionisation_energy_eV": 4.86, "bare_electron_affinity_eV": 4.0}, "fit": "2 cells of Bi₂O₂Se(101) on 4 of SnSe₂(0001), with [010] along [11-20], in 50.9 Å² and 108 atoms; the film is strained by +3.6% and −1.3% in the plane and −0.5% along its normal", "values": {"valence_offset_eV": 0.74, "conduction_offset_eV": 0.34, "work_of_separation_J_per_m2": 0.31, "shortest_distance_across_A": 3.31, "interface_dipole_eV": -0.85, "alignment": "staggered (type II), with the lower conduction edge in SnSe₂ and the higher valence edge in Bi₂O₂Se"}, "standard_errors": {}, "definitions": {"valence_offset_eV": "The film's valence edge less the substrate's.", "conduction_offset_eV": "The film's conduction edge less the substrate's.", "work_of_separation_J_per_m2": "The energy to part the interface into two relaxed slabs, with the film still strained.", "shortest_distance_across_A": "The shortest distance between an atom of the substrate and one of the film.", "interface_dipole_eV": "How far joining raises the film's levels against the substrate's, from where a common vacuum level puts them."}, "search": ["the learned potential PET-MAD, with D3's dispersion, relaxed 32 placings, and has a work of separation of 0.42 J/m² for this one", "SnSe₂ ends, before relaxing and in one cell of its face, in Se, Sn at 1.6 Å", "Bi₂O₂Se ends, before relaxing and in one cell of its face, in Bi, O at 0.4 Å, Se at 1.3 Å, O at 2.2 Å"], "other_endings": [], "bonding": "shortest distance across 3.31 Å (O–Se, the film's atom first); contacts within 1.17 times their covalent radii and 0.7 Å of both atoms' shortest: none", "structure": {"cell_A": [[3.834, 0.0, 0.0], [0.0, 13.283, 0.0], [0.0, 0.0, 60.48]], "symbols": "Se Sn Se Se Sn Se Se Sn Se Se Sn Se Se Sn Se Se Sn Se Se Sn Se Se Sn Se Se Sn Se Se Sn Se Se Sn Se Se Sn Se Se Sn Se Se Sn Se Se Sn Se Se Sn Se Bi O Se O Bi Bi O Se O Bi Bi O Se O Bi Bi O Se O Bi Bi O Se O Bi Bi O Se O Bi Bi O Se O Bi Bi O Se O Bi Bi O Se O Bi Bi O Se O Bi Bi O Se O Bi Bi O Se O Bi", "substrate_atoms": 48, "positions_from_the_learned_potential_A": [[1.92, 1.11, 7.61], [0.01, 0.0, 9.18], [0.0, 2.22, 10.75], [1.92, 1.11, 13.78], [0.0, 0.0, 15.36], [3.83, 2.21, 16.93], [1.92, 1.11, 20.0], [0.0, 0.0, 21.58], [3.83, 2.21, 23.16], [1.91, 1.12, 26.19], [3.83, 13.28, 27.73], [3.81, 2.22, 29.32], [0.01, 4.43, 7.61], [1.93, 3.32, 9.18], [1.92, 5.54, 10.75], [0.0, 4.43, 13.78], [1.92, 3.32, 15.36], [1.92, 5.53, 16.93], [0.0, 4.43, 20.0], [1.92, 3.32, 21.58], [1.92, 5.53, 23.16], [0.01, 4.44, 26.19], [1.92, 3.34, 27.75], [1.92, 5.54, 29.36], [1.92, 7.75, 7.61], [0.01, 6.64, 9.18], [0.0, 8.86, 10.75], [1.92, 7.75, 13.78], [0.0, 6.64, 15.36], [0.0, 8.86, 16.93], [1.92, 7.75, 20.0], [0.0, 6.64, 21.58], [0.0, 8.86, 23.16], [1.93, 7.75, 26.2], [0.0, 6.64, 27.75], [0.02, 8.88, 29.31], [0.01, 11.07, 7.61], [1.93, 9.97, 9.18], [1.92, 12.18, 10.75], [0.0, 11.07, 13.78], [1.92, 9.96, 15.36], [1.92, 12.18, 16.93], [0.0, 11.07, 20.0], [1.92, 9.96, 21.58], [1.92, 12.18, 23.16], [3.82, 11.08, 26.16], [1.91, 9.98, 27.72], [1.91, 12.18, 29.33], [3.14, 0.58, 52.87], [1.24, 1.85, 52.69], [3.16, 5.29, 51.76], [3.15, 1.47, 50.88], [1.24, 2.67, 50.66], [3.16, 12.94, 49.33], [1.24, 0.99, 49.03], [3.15, 4.02, 48.11], [3.15, 0.4, 47.19], [1.24, 1.64, 46.79], [1.24, 5.22, 45.76], [1.23, 13.09, 45.35], [3.15, 2.8, 44.43], [3.15, 12.46, 43.51], [1.24, 0.42, 43.1], [1.24, 4.01, 42.07], [3.15, 5.23, 41.67], [3.15, 1.58, 40.74], [1.24, 4.6, 39.82], [1.24, 12.49, 39.42], [1.24, 2.79, 38.39], [3.15, 4.01, 37.99], [3.14, 0.32, 37.14], [1.24, 3.38, 36.15], [3.2, 4.74, 35.81], [1.26, 1.73, 34.51], [3.18, 2.91, 34.31], [3.15, 12.36, 33.46], [1.27, 2.56, 32.5], [3.19, 3.8, 32.27], [1.22, 7.22, 52.87], [3.15, 8.49, 52.69], [1.25, 11.93, 51.76], [1.24, 8.11, 50.88], [3.15, 9.31, 50.66], [1.25, 6.3, 49.33], [3.15, 7.63, 49.03], [1.23, 10.66, 48.11], [1.24, 7.04, 47.19], [3.16, 8.28, 46.79], [3.16, 11.87, 45.76], [3.15, 6.45, 45.35], [1.23, 9.44, 44.43], [1.24, 5.82, 43.51], [3.16, 7.06, 43.1], [3.16, 10.65, 42.07], [1.23, 11.87, 41.67], [1.23, 8.22, 40.74], [3.15, 11.24, 39.82], [3.16, 5.84, 39.42], [3.16, 9.43, 38.39], [1.23, 10.65, 37.99], [1.22, 6.96, 37.15], [3.14, 10.04, 36.17], [1.23, 11.37, 35.81], [3.13, 8.34, 34.55], [1.21, 9.53, 34.34], [1.24, 5.75, 33.5], [3.12, 9.15, 32.54], [1.18, 10.4, 32.3]], "relaxed_positions_A": [[1.92, 1.11, 7.61], [0.01, 0.0, 9.18], [0.0, 2.22, 10.75], [1.92, 1.11, 13.78], [0.0, 0.0, 15.36], [3.83, 2.21, 16.93], [1.92, 1.11, 20.0], [0.0, 0.0, 21.58], [3.83, 2.21, 23.16], [1.91, 1.11, 26.18], [3.83, 13.27, 27.73], [3.82, 2.18, 29.34], [0.01, 4.43, 7.61], [1.93, 3.32, 9.18], [1.92, 5.54, 10.75], [0.0, 4.43, 13.78], [1.92, 3.32, 15.36], [1.92, 5.53, 16.93], [0.0, 4.43, 20.0], [1.92, 3.32, 21.58], [1.92, 5.53, 23.16], [0.0, 4.42, 26.2], [1.91, 3.31, 27.78], [1.91, 5.52, 29.36], [1.92, 7.75, 7.61], [0.01, 6.64, 9.18], [0.0, 8.86, 10.75], [1.92, 7.75, 13.78], [0.0, 6.64, 15.36], [0.0, 8.86, 16.93], [1.92, 7.75, 20.0], [0.0, 6.64, 21.58], [0.0, 8.86, 23.16], [1.92, 7.73, 26.19], [-0.0, 6.63, 27.76], [0.01, 8.85, 29.33], [0.01, 11.07, 7.61], [1.93, 9.97, 9.18], [1.92, 12.18, 10.75], [0.0, 11.07, 13.78], [1.92, 9.96, 15.36], [1.92, 12.18, 16.93], [0.0, 11.07, 20.0], [1.92, 9.96, 21.58], [1.92, 12.18, 23.16], [3.82, 11.05, 26.17], [1.91, 9.95, 27.75], [1.92, 12.17, 29.33], [3.14, 0.61, 52.91], [1.24, 1.87, 52.73], [3.17, 5.31, 51.8], [3.16, 1.49, 50.92], [1.24, 2.69, 50.7], [3.17, 12.96, 49.38], [1.24, 1.01, 49.08], [3.15, 4.04, 48.15], [3.16, 0.42, 47.23], [1.24, 1.66, 46.83], [1.24, 5.25, 45.8], [1.24, 13.11, 45.4], [3.15, 2.82, 44.47], [3.16, 12.48, 43.55], [1.24, 0.44, 43.15], [1.24, 4.03, 42.12], [3.16, 5.25, 41.71], [3.15, 1.6, 40.79], [1.24, 4.62, 39.87], [1.24, 12.51, 39.46], [1.24, 2.81, 38.43], [3.16, 4.03, 38.03], [3.15, 0.32, 37.14], [1.25, 3.41, 36.17], [3.17, 4.75, 35.88], [1.26, 1.77, 34.52], [3.17, 2.94, 34.31], [3.15, 12.36, 33.4], [1.26, 2.58, 32.51], [3.18, 3.85, 32.31], [1.22, 7.25, 52.91], [3.16, 8.52, 52.73], [1.25, 11.95, 51.8], [1.24, 8.13, 50.92], [3.16, 9.33, 50.7], [1.25, 6.32, 49.38], [3.16, 7.65, 49.08], [1.23, 10.68, 48.15], [1.24, 7.06, 47.23], [3.16, 8.3, 46.83], [3.16, 11.89, 45.8], [3.16, 6.47, 45.4], [1.23, 9.46, 44.47], [1.24, 5.84, 43.55], [3.16, 7.09, 43.15], [3.16, 10.67, 42.12], [1.24, 11.89, 41.71], [1.23, 8.24, 40.79], [3.16, 11.27, 39.87], [3.16, 5.87, 39.46], [3.16, 9.45, 38.43], [1.24, 10.67, 38.03], [1.24, 6.95, 37.15], [3.15, 10.07, 36.19], [1.23, 11.39, 35.88], [3.14, 8.39, 34.57], [1.22, 9.56, 34.35], [1.25, 5.76, 33.45], [3.14, 9.15, 32.55], [1.22, 10.42, 32.32]], "largest_force_eV_per_A": 0.012}, "notes_on_the_results": {"warnings": ["The comparison with measurements had no search of the whole zone, and took every spin–orbit shift from r²SCAN, so it doesn't test how the edges of Bi₂O₂Se are found here."]}, "run_times": ["structure search with the learned potential PET-MAD and D3 (108 atoms): 176 s on 16 vCPUs (AMD EPYC).", "r²SCAN+rVV10 potentials and edges of a bulk crystal in our DFT code, 2 runs (3 to 5 atoms): 5 s each on 16 vCPUs (AMD EPYC, Intel Xeon).", "HSE06 band edges of a bulk crystal in our DFT code, 2 runs (3 to 5 atoms): 6 s each on 16 vCPUs (AMD EPYC).", "r²SCAN+rVV10 relaxation of a slab in our DFT code, 3 runs (48 to 108 atoms): 26 to 439 s each on 16 vCPUs (AMD EPYC).", "r²SCAN+rVV10 single point of a slab in our DFT code, 3 runs (48 to 108 atoms): 42 to 381 s each on 16 vCPUs (Intel Xeon).", "HSE06 band edges of SnSe₂, at listed points and over the zone, in our DFT code (3 atoms): 13 s on 16 vCPUs (AMD EPYC).", "HSE06 band edges of Bi₂O₂Se, at listed points and over the zone, in our DFT code (5 atoms): 14 s on 16 vCPUs (AMD EPYC).", "HSE06 band edges of Bi₂O₂Se over the zone, without and with spin–orbit coupling, each started from r²SCAN, in our DFT code (5 atoms): 34 s on 16 vCPUs (Intel Xeon)."]}